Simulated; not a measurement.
{"material": "amorphous Ge₂₁S₅₆.₉Se₂₂.₁", "family": "chalcogenide glasses", "design": {"Ge": 21, "As": 0, "Sb": 0, "Si": 0, "Ga": 0, "chalcogens": {"S": 72, "Se": 28}}, "nominal_atomic_percent": {"Ge": 21, "S": 56.88, "Se": 22.12}, "method": "One small cell of this glass, which a learned potential quenched from the melt. r²SCAN-D3 in the DFT code relaxed the atoms without spin, in a cell whose volume the potential had set, and HSE06 was run on the result. A gap lies between a cell's highest filled and lowest empty levels at Γ. The gap without tail states leaves about four orbitals per hundred atoms out of each band. The formation energy is from the elements' crystals, with no correction. The quench is many orders of magnitude faster than any real melt's, and the glass has no hydrogen or pores, so a deposited film may be denser or lighter. This composition may crystallise or unmix when it is really melted. In tests r²SCAN-D3 lowered the potential's resting cells by 20 to 75 meV/atom, so the potential's structures are approximate.", "check_against_measurements": "None of these values has been checked against measurements.", "atoms_in_the_cell": {"Ge": 17, "S": 46, "Se": 18}, "shows_crystalline_order": false, "formation_energy_ev_per_atom": -0.125, "r2scan_gap_ev": 1.165, "r2scan_gap_without_tail_states_ev": 2.075, "hse06_gap_ev": 1.741, "hse06_gap_without_tail_states_ev": 2.754, "relaxation": {"converged": true, "steps": 35, "energy_change_ev": -3.264, "largest_force_left_ev_per_angstrom": 0.035}, "structure_from_the_learned_potential": {"cubic_cell_side_angstrom": 13.597, "positions_angstrom": {"Ge": [[6.107, 13.497, 13.1], [7.146, 0.78, 9.952], [3.911, 9.171, 11.063], [11.687, 10.395, 8.696], [3.192, 8.417, 3.246], [10.483, 8.759, 11.458], [7.351, 6.337, 7.552], [9.919, 2.534, 10.922], [9.363, 9.129, 6.558], [4.307, 7.111, 8.951], [4.527, 1.6, 8.057], [7.774, 12.26, 1.41], [9.481, 5.787, 10.213], [1.796, 2.602, 7.522], [12.289, 3.196, 6.225], [4.853, 10.419, 0.557], [4.727, 6.272, 5.408]], "S": [[4.653, 9.329, 8.952], [5.692, 9.243, 12.423], [10.607, 10.831, 10.603], [3.501, 2.2, 6.146], [7.322, 8.543, 7.242], [0.565, 0.712, 7.779], [6.705, 0.638, 1.531], [10.994, 4.613, 5.061], [4.171, 12.405, 13.306], [5.918, 1.568, 11.652], [0.205, 0.192, 5.836], [8.862, 8.559, 0.744], [11.034, 2.655, 12.881], [3.131, 7.083, 10.867], [7.785, 12.057, 12.777], [2.974, 0.709, 2.99], [12.088, 6.326, 2.485], [3.777, 5.034, 3.782], [0.453, 4.316, 7.054], [9.76, 1.706, 0.527], [11.909, 4.404, 3.22], [1.793, 9.454, 4.676], [3.011, 9.289, 1.19], [9.593, 8.371, 4.463], [6.056, 4.053, 0.636], [2.357, 6.308, 3.026], [9.127, 11.363, 6.643], [0.804, 12.68, 0.449], [6.588, 5.142, 5.826], [10.917, 2.155, 7.689], [13.122, 1.772, 4.705], [6.093, 5.838, 9.343], [12.818, 11.553, 0.55], [9.277, 0.458, 10.473], [0.657, 9.793, 10.785], [0.348, 10.386, 8.823], [12.867, 7.455, 4.004], [12.279, 7.506, 10.915], [11.054, 8.428, 7.827], [8.288, 4.058, 11.02], [10.73, 9.029, 0.083], [8.595, 7.755, 10.807], [11.586, 2.958, 9.444], [2.34, 10.754, 11.414], [11.511, 5.617, 11.178], [9.799, 12.182, 2.336]], "Se": [[1.866, 12.387, 2.728], [11.139, 12.104, 7.147], [6.379, 10.595, 2.369], [8.825, 6.345, 0.853], [4.24, 12.845, 8.447], [4.037, 4.269, 13.312], [5.277, 8.318, 4.338], [6.803, 2.199, 8.095], [2.795, 11.376, 4.8], [3.056, 6.339, 7.104], [3.28, 2.05, 13.339], [9.531, 5.477, 7.853], [6.303, 12.218, 9.421], [6.482, 6.204, 0.791], [3.063, 2.82, 9.51], [11.563, 9.256, 4.022], [10.996, 13.23, 0.758], [1.864, 2.04, 1.626]]}}, "structure_relaxed_by_dft": {"cubic_cell_side_angstrom": 13.597, "positions_angstrom": {"Ge": [[6.237, 13.456, 13.16], [7.008, 0.761, 9.882], [3.927, 9.238, 10.999], [11.787, 10.246, 8.882], [3.212, 8.722, 3.313], [10.49, 8.534, 11.685], [7.332, 6.465, 7.724], [10.071, 2.358, 10.697], [9.388, 9.212, 6.721], [4.139, 7.18, 8.961], [4.212, 1.671, 8.189], [8.026, 12.268, 1.399], [9.52, 5.579, 10.366], [1.495, 2.365, 7.275], [11.944, 2.906, 5.771], [5.164, 10.312, 0.487], [4.671, 6.496, 5.479]], "S": [[4.456, 9.378, 8.829], [5.809, 9.262, 12.206], [10.786, 10.583, 10.855], [3.393, 2.061, 6.134], [7.385, 8.688, 7.547], [0.41, 0.392, 7.324], [6.797, 0.542, 1.61], [10.734, 4.257, 4.469], [4.335, 12.286, 13.406], [5.932, 1.493, 11.71], [0.342, 0.251, 5.279], [8.632, 7.721, 0.875], [11.47, 2.211, 12.443], [2.98, 7.191, 10.868], [8.002, 12.144, 12.77], [3.093, 1.205, 2.131], [12.216, 6.529, 2.535], [3.816, 5.462, 3.695], [0.234, 3.949, 6.338], [10.196, 1.835, 0.392], [12.321, 4.626, 3.11], [1.777, 10.23, 4.209], [3.48, 8.982, 1.121], [9.394, 8.522, 4.602], [6.136, 3.736, 0.627], [2.186, 6.708, 3.496], [9.225, 11.434, 7.046], [0.946, 11.771, 0.655], [6.588, 5.451, 5.862], [10.74, 2.043, 7.439], [12.151, 1.042, 4.549], [5.978, 6.008, 9.435], [12.768, 11.134, 1.258], [9.195, 0.423, 10.051], [0.682, 9.836, 11.063], [0.411, 9.987, 8.99], [12.8, 7.782, 4.147], [12.279, 7.337, 11.049], [11.143, 8.409, 7.799], [8.451, 3.812, 11.21], [10.309, 8.71, 0.363], [8.633, 7.519, 10.968], [11.515, 3.071, 9.082], [2.381, 10.834, 11.484], [11.507, 5.477, 11.424], [9.993, 12.568, 2.407]], "Se": [[1.491, 13.194, 2.362], [11.312, 12.051, 7.442], [6.82, 10.353, 2.178], [9.218, 5.508, 1.021], [3.984, 13.067, 9.091], [4.492, 5.096, 13.475], [5.142, 8.693, 4.679], [6.432, 2.412, 8.286], [2.997, 12.008, 3.941], [2.955, 6.336, 7.12], [2.792, 3.566, 13.166], [9.377, 5.348, 7.988], [6.198, 12.29, 9.083], [7.311, 4.799, 2.134], [2.449, 2.776, 9.396], [11.311, 9.368, 3.882], [11.237, 13.246, 0.727], [1.983, 3.039, 1.739]]}}, "run_times": ["a learned potential's quench at 0.5 K/ps in LAMMPS, 4 melts to a run, 4 runs (399 to 401 atoms): 7,916 to 8,011 s each on 4 vCPUs (AMD EPYC).", "a learned potential's quench of 6 small cells in LAMMPS (81 atoms): 203 s on 4 vCPUs (AMD EPYC).", "r²SCAN-D3 relaxation, 6 runs (81 atoms): 170 to 583 s each on 16 vCPUs (AMD EPYC, Intel Xeon).", "r²SCAN-D3 single point, 6 runs (81 atoms): 9 to 18 s each on 16 vCPUs (AMD EPYC).", "HSE06 single point, 6 runs (81 atoms): 23 to 73 s each on 16 vCPUs (AMD EPYC, Intel Xeon)."]}